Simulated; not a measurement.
{"title": "Diffusion of Na through ZrN, as an interstitial", "series": ["Guests in ZrN, between the sites", "Na in conducting nitrides, between the sites"], "method": "Plane-wave PAW DFT in our DFT code, in a neutral periodic cell of the ideal crystal, of fixed size, at 0 K, with no zero-point energy or spin–orbit coupling. The learned potential PET-OMat-S 1.0 proposed starting structures, and gives none of the values. r²SCAN relaxed them with quicker settings: a 2×2×2 k-mesh, a smearing of 0.2 eV, coarser grids, larger cores for a host's late metals, and plane waves that fade out around 390 eV. r²SCAN's energies are single points at those structures, on a 6×6×6 mesh (interpolated from a coarser one) with that cutoff at 510 eV and a search for lower electronic and magnetic states, and are extrapolated from a smearing of 0.1 eV to none. PBEsol, RPBE and optB86b-vdW gave single points on the coarse mesh, with spin only where r²SCAN has moments and with those structures stretched to each one's own lattice, and take r²SCAN's correction for the mesh.", "search": "The potential found 4 forms and tried 11 paths between them. r²SCAN then made 7 relaxations, screened the saddles that could matter by single points, and made 1 climbing-image elastic band, from bent starts. No saddle's vibrations were calculated. The search lets the guest push out a host atom that stays near, but adds no other defect to the ideal crystal. This is diffusion through the perfect lattice, while in a real film grain boundaries are often much faster.", "definitions": "The migration barrier is the highest saddle of the lowest path found on which the guest can travel without end, over the defect's lowest form. The highest saddle over the guest's own element is the solution energy plus the barrier. The guest comes from body-centred cubic Na. A relaxation volume is by how much the defect would swell a free crystal, and directions are on the conventional cell's three axes.", "known_errors": "Interstitials' barriers in compounds haven't been checked against measurements. In tests, a final mesh 1.6 times as dense moved 9 barriers by 0.01 eV on average (0.4% of their size, and 0.03 eV at most), and 21 vacancies' formation energies by 0.03 eV on average (1.4% of their size, and 0.13 eV at most). Cells of twice the size moved 14 barriers by 0.09 eV on average (3.0% of their size, and 0.39 eV at most), and 12 vacancies' formation energies by 0.07 eV on average (2.3% of their size, and 0.29 eV at most). VASP in our DFT code's place moved 7 barriers by 0.01 eV on average (0.3% of their size, and 0.02 eV at most), and 4 vacancies' formation energies by 0.01 eV on average (0.3% of their size, and 0.02 eV at most). The search can miss a lower path or form. Of 53 routes that a test searched again, twice as hard and with other potentials, 4 ended with a saddle or a resting form over 0.1 eV lower, and 2 with one that much higher, by up to 23% of the barrier. ", "host": {"name": "ZrN", "structure": "rock salt", "space_group": "Fm-3m (225)", "r²SCAN lattice constants, Å": [4.586, 4.586, 4.586], "r²SCAN bulk modulus, GPa": 262, "supercell": "128 sites, at least 12.97 Å from their images", "formation energy, eV per atom": {"r²SCAN": -1.94, "PBEsol": -1.94, "RPBE": -1.54, "optB86b-vdW": -1.95}, "r²SCAN mean Bader charges, e": {"Zr": 1.98, "N": -1.98}, "r²SCAN chemical potentials, in eV from the pure elements'": {"Zr-rich (where N vacancies cost nothing)": {"Zr": -0.4, "N": -3.48}, "N-rich (where Zr vacancies cost nothing)": {"Zr": -2.62, "N": -1.26}}}, "values": {"migration barrier, eV": {"r²SCAN": 1.3, "PBEsol": 1.28, "RPBE": 1.13, "optB86b-vdW": 1.27}, "solution energy, eV": {"r²SCAN": 8.6, "PBEsol": 8.87, "RPBE": 8.78, "optB86b-vdW": 8.67}, "highest saddle over the guest's own element, eV": {"r²SCAN": 9.91, "PBEsol": 10.16, "RPBE": 9.9, "optB86b-vdW": 9.94}, "directions": "That barrier is for travel in all three dimensions.", "agreement": "r²SCAN, PBEsol, RPBE and optB86b-vdW put the migration barrier from 1.13 to 1.30 eV, a spread of 13% of r²SCAN's value."}, "rates": {"about": "Each is log₁₀ of a rate in s⁻¹, as ν exp(−E/kT) with that functional's energy. ν is 7.2 THz, the frequency in a sine-shaped well of the limiting hop's r²SCAN height, length and mass. That leaves out the entropy and the number of equivalent hops, which can add two or more decades, and an error of 0.1 eV is 0.75 decades at 400 °C.", "one interstitial's passages over the highest saddle": {"100 °C": {"r²SCAN": -4.7, "PBEsol": -4.5, "RPBE": -2.4, "optB86b-vdW": -4.3}, "400 °C": {"r²SCAN": 3.1, "PBEsol": 3.3, "RPBE": 4.4, "optB86b-vdW": 3.3}, "800 °C": {"r²SCAN": 6.7, "PBEsol": 6.8, "RPBE": 7.6, "optB86b-vdW": 6.9}}}, "the lowest form, in r²SCAN": {"form": "The guest lies off the sites, 1.98 Å from the nearest.", "guest's nearest atoms' distances, Å": {"N": [2.08, 2.08, 2.08, 2.09], "Zr": [2.33, 2.33, 2.33, 2.33]}, "guest's Bader charge, e": 0.73, "guest's Bader volume, Å³": 5.0, "guest's moment, μB": 0.0, "relaxation volume, Å³": 16.2, "atoms around the guest (x y z from it, Å)": "N -1.21 1.20 1.20; N 1.20 1.20 -1.21; N 1.20 -1.21 1.20; N -1.20 -1.21 -1.20; Zr -1.34 1.34 -1.34; Zr -1.34 -1.35 1.34; Zr 1.34 -1.35 -1.34; Zr 1.34 1.34 1.34"}, "the highest saddle, in r²SCAN": {"on a hop in which": "the guest moves 2.29 Å", "guest's nearest atoms' distances, Å": {"N": [1.96, 1.96], "Zr": [2.18, 2.18]}, "guest's Bader charge, e": 0.73, "guest's Bader volume, Å³": 5.5, "guest's moment, μB": 0.0, "relaxation volume, Å³": 19.0, "atoms around the guest (x y z from it, Å)": "N 1.39 0.00 -1.38; N -1.38 0.00 1.39; Zr -1.54 0.00 -1.54; Zr 1.54 0.00 1.54; N -1.14 -2.19 -1.14; N 1.14 2.19 1.14; N -1.14 2.20 -1.14; N 1.14 -2.20 1.14; Zr 1.19 -2.31 -1.20; Zr 1.20 2.31 -1.19; Zr -1.20 -2.31 1.20; Zr -1.19 2.31 1.20"}, "path": {"about": "Energies here are r²SCAN's with the quicker settings, over form A, which is the lowest with the final ones. These hops can be repeated without end, and each round advances the guest by 2.29 Å along [0 1 0] on average.", "forms": {"A": {"energy, eV": 0.0, "form": "The guest lies off the sites, 1.98 Å from the nearest."}}, "hops": [{"from": "A", "to": "A", "in which": "the guest moves 2.29 Å", "top, eV": 1.3}]}, "run_times": ["r²SCAN relaxation of the perfect supercell, in our DFT code (128 atoms): 57 s on 16 vCPUs (AMD EPYC).", "r²SCAN single points at the full cutoff, on the fine mesh with a search for lower electronic states, and on the coarse mesh, in our DFT code, 2 runs (128 to 129 atoms): 1,172 to 1,607 s each on 16 vCPUs (Intel Xeon).", "single points in PBEsol, RPBE, optB86b-vdW, in our DFT code, 2 runs (128 to 129 atoms): 121 to 979 s each on 8 vCPUs (AMD EPYC, Intel Xeon).", "relaxations of a reference crystal or molecule in each functional, in our DFT code, 8 runs (2 atoms): 6 to 15 s each on 8 vCPUs (AMD EPYC).", "a search for forms and paths with the learned potential PET-OMat-S 1.0, which only proposes structures (129 atoms): 279 s on 8 vCPUs (AMD EPYC).", "a stretch of the search for the lowest path, which is many r²SCAN relaxations and elastic bands, in our DFT code (129 atoms): 651 s on 16 vCPUs (AMD EPYC).", "r²SCAN single points at the full cutoff, on the fine mesh with a search for lower electronic states, and on the coarse mesh, in our DFT code (129 atoms): 519 s on 32 vCPUs (AMD EPYC)."]}